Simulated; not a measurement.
{"material": "amorphous As₃₅Ge₁₀Se₃₅.₈Te₁₉.₂", "family": "chalcogenide glasses", "design": {"Ge": 10, "As": 35, "Sb": 0, "Si": 0, "Ga": 0, "chalcogens": {"Se": 65, "Te": 35}}, "nominal_atomic_percent": {"As": 35, "Ge": 10, "Se": 35.75, "Te": 19.25}, "method": "One small cell of this glass, which a learned potential quenched from the melt. r²SCAN-D3 in the DFT code relaxed the atoms without spin, in a cell whose volume the potential had set, and HSE06 was run on the result. A gap lies between a cell's highest filled and lowest empty levels at Γ. The gap without tail states leaves about four orbitals per hundred atoms out of each band. The formation energy is from the elements' crystals, with no correction. The quench is many orders of magnitude faster than any real melt's, and the glass has no hydrogen or pores, so a deposited film may be denser or lighter. This composition may crystallise or unmix when it is really melted. In tests r²SCAN-D3 lowered the potential's resting cells by 20 to 75 meV/atom, so the potential's structures are approximate.", "check_against_measurements": "None of these values has been checked against measurements.", "atoms_in_the_cell": {"As": 28, "Ge": 8, "Se": 29, "Te": 15}, "shows_crystalline_order": false, "formation_energy_ev_per_atom": -0.012, "r2scan_gap_ev": 0.907, "r2scan_gap_without_tail_states_ev": 1.472, "hse06_gap_ev": 1.24, "hse06_gap_without_tail_states_ev": 1.913, "relaxation": {"converged": true, "steps": 16, "energy_change_ev": -2.063, "largest_force_left_ev_per_angstrom": 0.04}, "structure_from_the_learned_potential": {"cubic_cell_side_angstrom": 13.614, "positions_angstrom": {"As": [[12.922, 9.584, 11.248], [5.389, 0.538, 8.641], [0.985, 6.102, 3.614], [6.614, 9.652, 5.202], [7.1, 6.591, 12.134], [9.671, 6.128, 6.92], [6.703, 1.857, 5.098], [12.535, 7.054, 8.399], [1.558, 4.943, 1.43], [11.027, 4.922, 11.213], [9.966, 9.766, 6.048], [11.061, 1.153, 11.185], [11.734, 13.404, 6.9], [13.38, 11.561, 7.384], [8.481, 9.016, 7.859], [7.033, 11.071, 8.338], [9.388, 11.607, 12.572], [6.763, 12.104, 4.871], [4.185, 1.011, 2.985], [4.389, 0.718, 0.477], [12.712, 5.118, 0.893], [0.737, 7.597, 6.732], [2.214, 5.646, 7.356], [6.948, 11.657, 13.236], [7.727, 5.387, 5.512], [0.547, 7.701, 10.138], [12.757, 0.789, 0.867], [1.554, 13.349, 7.188]], "Ge": [[10.141, 8.229, 13.395], [3.649, 5.66, 12.216], [1.622, 9.554, 2.785], [13.599, 11.199, 4.973], [7.614, 10.522, 1.743], [1.358, 12.194, 13.289], [5.289, 5.799, 9.203], [4.376, 3.541, 9.644]], "Se": [[9.673, 3.029, 10.601], [7.58, 5.776, 9.886], [6.784, 0.315, 0.421], [2.229, 11.414, 4.362], [13.001, 9.215, 3.868], [0.744, 0.785, 12.635], [12.538, 8.29, 13.269], [3.52, 12.086, 0.708], [10.709, 9.794, 8.309], [8.161, 12.55, 6.787], [13.483, 1.433, 6.83], [8.506, 12.167, 3.24], [4.189, 7.346, 10.638], [7.433, 3.422, 6.832], [2.569, 3.797, 11.179], [1.569, 0.179, 9.56], [1.659, 9.037, 8.442], [9.51, 9.061, 1.9], [10.51, 1.008, 13.546], [10.546, 7.549, 5.197], [9.112, 9.389, 11.608], [1.497, 10.553, 11.583], [5.694, 4.906, 13.175], [2.161, 6.826, 0.06], [5.392, 3.057, 3.441], [6.005, 2.017, 10.444], [2.828, 7.601, 3.832], [5.124, 10.294, 6.997], [12.832, 3.873, 12.442]], "Te": [[1.716, 1.897, 2.883], [9.34, 5.683, 13.405], [3.779, 2.276, 7.438], [12.891, 4.461, 8.704], [12.89, 11.751, 1.137], [5.496, 9.454, 2.829], [3.751, 12.625, 10.103], [8.98, 1.752, 3.753], [9.261, 12.998, 10.354], [4.656, 6.483, 6.769], [12.245, 3.334, 2.746], [11.886, 13.032, 4.298], [1.909, 4.166, 5.142], [9.411, 4.463, 3.565], [11.313, 4.059, 6.46]]}}, "structure_relaxed_by_dft": {"cubic_cell_side_angstrom": 13.614, "positions_angstrom": {"As": [[13.06, 9.722, 11.28], [5.629, 0.722, 8.646], [1.168, 6.282, 3.668], [6.682, 9.476, 4.72], [6.904, 6.634, 12.2], [9.676, 5.876, 7.09], [6.728, 1.782, 4.44], [12.759, 7.253, 8.403], [1.753, 4.981, 1.554], [11.172, 4.918, 11.22], [9.911, 9.504, 6.01], [11.026, 1.198, 11.118], [11.462, 13.437, 7.124], [12.995, 11.524, 7.668], [8.201, 8.777, 7.623], [6.852, 10.903, 7.83], [9.369, 11.809, 12.366], [6.779, 11.945, 4.48], [3.99, 1.143, 2.746], [4.143, 0.782, 0.263], [12.916, 5.053, 1.148], [1.027, 7.664, 6.764], [2.485, 5.733, 7.412], [6.927, 11.833, 12.937], [8.008, 5.113, 5.412], [0.786, 7.988, 10.094], [12.542, 0.741, 0.843], [1.237, 13.226, 7.724]], "Ge": [[9.973, 8.361, 13.118], [3.596, 5.737, 12.27], [1.665, 9.765, 2.996], [13.502, 11.284, 5.246], [7.637, 10.705, 1.42], [1.203, 12.124, 13.543], [5.353, 5.828, 9.264], [4.346, 3.599, 9.779]], "Se": [[9.696, 3.136, 10.589], [7.617, 5.932, 9.993], [6.55, 0.328, 0.466], [2.182, 11.485, 4.74], [13.007, 9.31, 4.068], [0.498, 0.566, 12.576], [12.31, 7.993, 12.807], [3.416, 12.16, 0.816], [10.256, 9.694, 8.375], [8.14, 12.402, 6.433], [13.146, 1.276, 8.119], [8.674, 12.192, 2.994], [4.237, 7.401, 10.698], [7.521, 2.999, 6.356], [2.463, 3.951, 11.207], [2.011, 13.119, 9.98], [1.859, 9.299, 8.351], [9.697, 9.462, 1.56], [10.302, 0.873, 13.393], [10.759, 7.285, 5.467], [8.781, 9.525, 11.44], [1.579, 10.178, 12.25], [5.633, 4.756, 13.056], [2.298, 6.917, 0.22], [5.181, 3.183, 3.249], [5.946, 2.072, 10.625], [2.999, 7.759, 3.953], [5.059, 10.351, 6.346], [12.784, 3.796, 12.638]], "Te": [[1.409, 1.421, 3.207], [9.133, 5.902, 13.415], [3.662, 2.216, 7.708], [13.024, 4.666, 8.923], [12.766, 11.781, 1.435], [5.542, 9.438, 2.372], [4.32, 12.183, 9.514], [8.996, 1.868, 3.101], [9.261, 13.125, 10.096], [4.916, 6.591, 6.859], [12.722, 3.442, 3.165], [12.008, 13.314, 4.53], [1.87, 4.334, 5.34], [9.7, 4.526, 3.394], [11.414, 3.911, 6.819]]}}, "run_times": ["a learned potential's quench at 0.5 K/ps in LAMMPS, 4 melts to a run, 4 runs (400 atoms): 6,043 to 6,833 s each on 4 vCPUs (AMD EPYC).", "a learned potential's quench of 6 small cells in LAMMPS (79 atoms): 244 s on 4 vCPUs (AMD EPYC).", "r²SCAN-D3 relaxation, 6 runs (79 to 81 atoms): 214 to 385 s each on 16 vCPUs (AMD EPYC).", "r²SCAN-D3 single point, 6 runs (79 to 81 atoms): 9 to 22 s each on 16 vCPUs (AMD EPYC, Intel Xeon).", "HSE06 single point, 6 runs (79 to 81 atoms): 31 to 96 s each on 16 vCPUs (AMD EPYC, Intel Xeon)."]}